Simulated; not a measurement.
{"property": "nucleation of a metal on a surface: a small cluster, flat against heaped", "metal": "Ru", "atoms": 6, "substrate": "monolayer h-BN", "series": ["Ru clusters on monolayer h-BN, by the number of atoms", "Clusters of 6 atoms on monolayer h-BN, by the metal", "Clusters of 6 Ru atoms, by the substrate"], "slab": "It's one free-standing layer. Its cell has 50 atoms.", "method": "Plane-wave PAW DFT, with a dipole correction, a 2×2 k-mesh and 0.03 eV of Gaussian smearing, from which the energies are extrapolated to none. r²SCAN+rVV10 (cutoff 510 eV) chose the structures. PBEsol (510 eV) and rev-vdW-DF2 (510 eV) relaxed those again wherever they give a value, with no wider search. Each of these has its own lattice constant. HSE06+D3(BJ) (510 eV) gives single points on r²SCAN+rVV10's structures. In the DFT code each final energy had a search for lower electronic states with collinear spins, which doesn't try every magnetic order. There is no spin–orbit, zero-point or thermal term, and no vibrations were calculated. The free atom is in each method's lowest state, which needn't be the real atom's.", "search": "The learned potentials PET-MAD-S v1.6.0 and PET-OMat-S v1.0.0 (with D3) and a third one relaxed 530 random, grown and altered starts, and any that split or came within 4.3 Å of its periodic image was dropped. r²SCAN+rVV10 at 450 eV on a 1×1 k-mesh shifted off Γ began to relax 23 of their low structures, and went on with 8, of which 2 had the full settings. A potential also chose some of the relaxations' steps, but every structure here ends on DFT's own forces (at most 0.06 eV/Å, or 0.08 in the other relaxed methods).", "definitions": "A cluster is heaped if an atom sits on top of others, or stands over 1.2 Å above one and clearly further from the slab, so an upright one counts. Any other is called flat, and can be tilted, puckered or even three-dimensional. Either may be a saddle. One under which a bond of the slab has parted counts apart, as reacted. Reactions, alloying and defects weren't searched for. But for their difference, the energies are of the lower of flat and heaped, and a positive binding is a gain.", "known_errors": "This method missed our own marks against measurements. In r²SCAN+rVV10, dimers' binding on metals had a median error of 47% (0.09 eV; always guessing the measured median gives 34%), too strong in 6 of 14, with the right sign in 10 of 11 changes over 0.1 eV. Lone atoms' binding, nearly all on metals, had a median error of 26% (0.53 eV; always guessing the measured median gives 15%), too strong in 21 of 26, with the right sign in 48 of 62 changes over 0.1 eV. Whether the flat cluster of six is the lower gave the observed wetting in 50 of 59 pairs, and wrongly said 'wets' in 9 and 'does not wet' in 0, while guessing that metals alone are wetted gets 50. No nitride, silica or passivated face was among these. A search of twice the effort from another seed, on 25 random pairs of this sort, ended over 0.1 eV lower for 8 of 129 structures and as much higher for 1 (by at most 1.2 eV, or 11% of that one's binding against free atoms). It found 6 forms that the first hadn't, and missed 3. With a denser mesh (and a metal one layer thicker) or a wider sheet, the binding per atom of 12 clusters of four against free atoms moved by at most 0.09 eV (2%). Heaped less flat moved by at most 0.11 eV (10% of its mean size), but for one case whose new search missed the lowest heap, by 2.0 eV.", "doubts": ["Some of these results are doubtful; see the notes after them."], "energies_eV": {"heaped less flat, for the whole cluster (positive if flat is lower)": {"r²SCAN+rVV10": -3.46, "PBEsol": -3.22, "rev-vdW-DF2": -3.24, "HSE06+D3(BJ)": -3.28}, "binding per atom, against lone adatoms": {"r²SCAN+rVV10": 2.68, "PBEsol": 3.04, "rev-vdW-DF2": 3.0, "HSE06+D3(BJ)": 2.15}, "binding of the last atom, against a lone adatom": {"r²SCAN+rVV10": 3.93, "PBEsol": 4.12, "rev-vdW-DF2": 4.07}, "energy per atom over the bulk metal": {"r²SCAN+rVV10": 3.1, "PBEsol": 3.11, "rev-vdW-DF2": 2.97}, "binding per atom, against free atoms": {"r²SCAN+rVV10": 3.57, "PBEsol": 4.66, "rev-vdW-DF2": 4.19, "HSE06+D3(BJ)": 2.92}, "binding against two clusters, of 4 and 2 atoms": {"r²SCAN+rVV10": 5.56, "PBEsol": 6.42, "rev-vdW-DF2": 6.17, "HSE06+D3(BJ)": 4.85}, "binding against two clusters, of 3 and 3 atoms": {"r²SCAN+rVV10": 5.54, "PBEsol": 7.15, "rev-vdW-DF2": 6.59}}, "agreement_on_the_sign": {"heaped less flat, for the whole cluster (positive if flat is lower)": "all 4 methods agree", "binding per atom, against lone adatoms": "all 4 methods agree"}, "structures_in_r²SCAN+rVV10": {"surface_cell_ang": [[12.5, 0.0], [6.25, 10.82]], "flat": {"shape": "planar", "raised_atoms": 0, "distances_between_neighbours_ang": [2.26, 2.3, 2.31, 2.33, 2.34, 2.34, 2.38, 3.2, 3.29, 3.3], "each_atom's_nearest_in_the_slab_ang": ["N 2.51, B 2.56, B 2.74, B 2.85, N 2.86, B 2.87", "N 2.15, B 2.47", "B 2.35, N 2.38", "B 2.28", "B 2.22, N 2.25", "N 2.16, B 2.43"], "heights_over_the_clean_slab's_highest_atom_but_H_ang": [1.96, 2.03, 2.27, 2.41, 2.27, 2.33], "largest_move_of_a_slab_atom_but_H_ang": 0.43, "bader_charge_e": 0.46, "atoms'_Hirshfeld_moments_muB": [-1.4, -0.3, 1.1, 0.9, -0.6, 0.4], "moment_of_the_cell_muB": 0.0, "highest_filled_and_lowest_empty_level_on_the_mesh_from_the_vacuum_eV": [-4.48, -3.81], "binding_within_the_cluster_lifted_off_and_frozen_eV": 16.86, "binding_of_that_frozen_cluster_to_the_slab_eV": 1.09, "distance_to_its_periodic_image_ang": 7.5, "atoms_from_its_middle_ang": ["Ru 0.35 1.06 -0.25", "Ru -0.42 -1.11 -0.19", "Ru -1.82 1.86 0.06", "Ru -2.50 -0.32 0.20", "Ru 2.56 0.37 0.06", "Ru 1.82 -1.86 0.12"], "nearest_slab_atoms_ang": ["N -0.35 -1.76 -2.24", "N 2.17 -1.78 -2.01", "B 2.13 -0.28 -2.02", "N 3.43 0.42 -2.01", "B -2.77 -0.33 -2.07", "B -1.54 1.80 -2.28", "N -2.80 2.55 -2.00", "B 0.91 -2.51 -2.02", "B -0.35 -0.30 -2.52", "N 0.94 0.39 -2.60", "B 0.94 1.85 -2.61", "B 3.44 -2.51 -2.01", "B -1.61 -2.52 -2.27", "N -4.08 0.39 -2.02", "N -0.32 2.57 -2.59", "B 3.43 1.87 -2.25", "N -2.84 -1.80 -2.27", "B 4.69 -0.33 -1.99", "B -4.07 1.82 -1.99", "N -1.60 0.39 -2.64", "B -2.81 4.00 -2.09", "N 0.92 -3.95 -2.11", "N 2.20 2.56 -2.53"]}, "heaped": {"shape": "three-dimensional", "raised_atoms": 2, "distances_between_neighbours_ang": [2.22, 2.26, 2.27, 2.28, 2.29, 2.41, 2.42, 2.54, 2.54, 3.22, 3.22, 3.3], "each_atom's_nearest_in_the_slab_ang": ["B 2.31, N 2.32", "B 2.30, N 2.32", "N 2.46, B 2.66, B 2.81", "N 2.44, B 2.64, B 2.80", "B 4.33", "B 4.33"], "heights_over_the_clean_slab's_highest_atom_but_H_ang": [2.22, 2.23, 2.36, 2.34, 4.25, 4.26], "largest_move_of_a_slab_atom_but_H_ang": 0.33, "bader_charge_e": 0.35, "atoms'_Hirshfeld_moments_muB": [0.6, 0.7, 1.0, -0.1, -1.0, 0.6], "moment_of_the_cell_muB": 2.0, "highest_filled_and_lowest_empty_level_on_the_mesh_from_the_vacuum_eV": [-3.68, -3.15], "binding_within_the_cluster_lifted_off_and_frozen_eV": 19.01, "binding_of_that_frozen_cluster_to_the_slab_eV": 2.4, "distance_to_its_periodic_image_ang": 9.2, "atoms_from_its_middle_ang": ["Ru -1.67 -0.32 -0.72", "Ru -0.56 1.60 -0.72", "Ru 1.66 0.37 -0.58", "Ru 0.51 -1.61 -0.60", "Ru -0.55 -1.00 1.31", "Ru 0.60 0.97 1.31"], "nearest_slab_atoms_ang": ["B -0.01 1.45 -2.95", "B -1.26 -0.71 -2.96", "N -2.54 0.02 -2.84", "N -1.28 2.20 -2.84", "N 1.20 -2.15 -2.88", "N 2.46 0.04 -2.88", "B 1.19 -0.68 -2.98", "B -0.06 -2.88 -3.03", "B 2.47 1.50 -3.03", "B -2.54 1.47 -2.77", "N -0.03 0.02 -3.27", "B -3.80 -0.71 -2.88", "B -1.29 3.65 -2.88", "N -1.30 -2.16 -3.16", "N 1.23 2.21 -3.16", "B 2.46 -2.87 -2.83", "B 3.71 -0.69 -2.83"]}}, "states_in_HSE06+D3(BJ)": {"flat": {"moment_of_the_cell_muB": 0.0, "highest_filled_and_lowest_empty_level_on_the_mesh_from_the_vacuum_eV": [-4.69, -3.34]}, "heaped": {"moment_of_the_cell_muB": 0.0, "highest_filled_and_lowest_empty_level_on_the_mesh_from_the_vacuum_eV": [-4.14, -3.02]}, "clean slab": {"band_edges_from_the_vacuum_on_a_3x3_mesh_through_Gamma_eV": [-6.57, -0.9]}, "D3's_part_of_heaped_less_flat_which_can_jump_with_coordination_eV": 0.24}, "lone_adatom": {"binding_against_the_free_atom_eV": {"r²SCAN+rVV10": 0.89, "PBEsol": 1.62, "rev-vdW-DF2": 1.19, "HSE06+D3(BJ)": 0.77}, "in_r²SCAN+rVV10": {"each_atom's_nearest_in_the_slab_ang": ["B 2.28, B 2.29, B 2.30, N 2.35, N 2.35, N 2.36"], "heights_over_the_clean_slab's_highest_atom_but_H_ang": [1.77], "largest_move_of_a_slab_atom_but_H_ang": 0.08, "bader_charge_e": 0.23, "atoms'_Hirshfeld_moments_muB": [1.9], "moment_of_the_cell_muB": 2.0, "highest_filled_and_lowest_empty_level_on_the_mesh_from_the_vacuum_eV": [-4.02, -2.66]}}, "free_atom's_unpaired_electrons": {"r²SCAN+rVV10": 4.0, "PBEsol": 4.0, "rev-vdW-DF2": 4.0, "HSE06+D3(BJ)": 4.0}, "bulk_metal_cohesive_energy_eV": {"r²SCAN+rVV10": 6.67, "PBEsol": 7.77, "rev-vdW-DF2": 7.16}, "clean_slab_in_r²SCAN+rVV10": {"band_edges_from_the_vacuum_on_a_3x3_mesh_through_Gamma_eV": [-6.04, -0.84]}, "other_runs": "Those of the lone adatom, the clean slab and the other references are in this pair's record of two atoms, and each smaller cluster's in its own.", "notes_on_the_results": {"doubts": ["The program questioned the state or energy of the flat cluster in HSE06+D3(BJ) (dispersion_reference_change) and the heaped cluster in HSE06+D3(BJ) (dispersion_reference_change, unconfirmed_state)."]}, "run_times": ["relaxations with a learned potential, and not DFT, 5 runs (56 atoms): 1 to 22 s each on one shared H100.", "search for a cluster's structures on the learned potential PET-MAD-S v1.6.0 (56 atoms): 951 s on 8 vCPUs (AMD EPYC).", "search for a cluster's structures on the learned potential PET-OMat-S v1.0.0 (56 atoms): 410 s on 8 vCPUs (AMD EPYC).", "r²SCAN+rVV10 points of a first look at a cluster, in the DFT code, 11 runs (56 atoms): 101 to 738 s each on 8 vCPUs (AMD EPYC, AMD EPYC 9755, Intel Xeon).", "r²SCAN+rVV10 points of a first look at a cluster (first steps chosen on PET-MAD-S v1.6.0, corrected to them), in the DFT code, 5 runs (56 atoms): 171 to 720 s each on 8 vCPUs (AMD EPYC, Intel Xeon).", "r²SCAN+rVV10 points of a first look at a cluster (first steps chosen on PET-OMat-S v1.0.0, corrected to them), in the DFT code, 7 runs (56 atoms): 113 to 319 s each on 8 vCPUs (AMD EPYC, AMD EPYC 9755).", "r²SCAN+rVV10 points that relax a cluster (first steps chosen on PET-OMat-S v1.0.0, corrected to them), in the DFT code, 5 runs (56 atoms): 79 to 737 s each on 8 vCPUs (AMD EPYC, AMD EPYC 9755, Intel Xeon).", "r²SCAN+rVV10 points that relax a cluster, in the DFT code, 2 runs (56 atoms): 99 to 117 s each on 8 vCPUs (AMD EPYC).", "r²SCAN+rVV10 points that relax a cluster (first steps chosen on PET-MAD-S v1.6.0, corrected to them), in the DFT code (56 atoms): 82 s on 8 vCPUs (Intel Xeon).", "r²SCAN+rVV10 points that relax a cluster, with the search for lower states (first steps chosen on PET-OMat-S v1.0.0, corrected to them), in the DFT code, 2 runs (56 atoms): 541 to 1,075 s each on 16 vCPUs (AMD EPYC, Intel Xeon).", "PBEsol points that relax a cluster, with the search for lower states (first steps chosen on PET-OMat-S v1.0.0, corrected to them), in the DFT code, 2 runs (56 atoms): 208 to 603 s each on 16 vCPUs (Intel Xeon).", "rev-vdW-DF2 points that relax a cluster, with the search for lower states (first steps chosen on PET-OMat-S v1.0.0, corrected to them), in the DFT code, 2 runs (56 atoms): 250 to 599 s each on 16 vCPUs (Intel Xeon).", "HSE06+D3(BJ) single point of a cluster on its slab, with the search for lower states, in the DFT code, 2 runs (56 atoms): 2,645 to 3,567 s each on 32 vCPUs (AMD EPYC, AMD EPYC 9755).", "r²SCAN+rVV10 single points of a cluster lifted off its slab, with the search for lower states, in the DFT code, 2 runs (6 atoms): 799 to 838 s each on 8 vCPUs (AMD EPYC 9755)."]}